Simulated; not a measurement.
{"material": "P4/mmm MnPt(001) on F-43m CdS(110)", "family": "metals on semiconductors and insulators", "design": {"substrate": "CdS F-43m", "film": "MnPt", "fit": 1}, "method": "One abrupt interface between two stoichiometric slabs in vacuum, at 0 K, with the film strained to the substrate. Indices are on the axes of each space group's standard setting. Each crystal was relaxed beforehand in r²SCAN+rVV10 in VASP. The learned potential PET-MAD ranked its faces and endings, and with D3 chose the arrangement, and but for magnetic metals and some other magnets set the film's thinning and inner displacements and each slab's far face, which DFT holds as they are. r²SCAN+rVV10 in our DFT code (PAW, 480 eV, dipole correction) relaxed up to 6 Å on each side of the interface, and the same atoms of each slab alone, for up to three pairs of endings. The values are those of the pair with the highest work of separation less the cost of its two cuts, which is the potential's less what the bare slabs gain in DFT. Band edges are those of the unstrained bulk crystals in HSE06, plus any spin–orbit shift from r²SCAN in VASP, lined up by the atoms' potentials in each slab's middle, and followed to the interface along any field there.", "check_against_measurements": {"summary": "The barriers were compared with published measurements on 249 pairs, whatever face was measured and with a pair's two barriers related by its measured gap, and were 0.45 eV off for electrons and 0.53 for holes (root mean square), with the largest misses on wide gaps. Their differences between two substrates under one metal beat predicting none, though for electrons only narrowly without the gaps of over 5 eV, but those between two metals on one substrate didn't: they were 0.44 eV off against 0.38, though 70% of those measured at 0.2 eV or more had the right sign. The works were compared with those of 62 pairs, mostly from liquid drops on ceramics or glass and then raised by 28% (the median by which the solid metals' calculated surface energies exceed their liquids' measured surface tensions), and were 0.76 J/m² too high on average, most of all on nitrides, SiC and diamond, and their differences were worse than predicting none (1.04 against 0.54 J/m²). The dipole is unchecked. Where two metals' barriers were calculated to differ by 0.65 eV or more, the measured difference was typically a third of that, so a ranking of metals is the calculation's, and may not hold in real contacts. The 25 electron barriers that were calculated at 0.6 eV or less, with 1.5 eV or more for holes, were 0.5 eV too low on average. About a fifth of the library was added after this comparison: most of its magnets, ordered alloys and semimetals, every crystal of over 24 atoms, and those with Pr, Nd or a noble gas. Eleven electron barriers with those metals, seven of them Cr's, were then 0.77 eV off, or 0.43 without Cr on BN, which was 2.2 eV too low. Three more were stopped unfinished.", "properties": {"electron barrier": {"bar": "missed, with an error in a change of substrate of 0.63 eV, against a bar of 0.40 and 1.31 for predicting no change", "least_change_taken_as_resolved": "0.65 eV"}, "hole barrier": {"bar": "missed, with an error in a change of substrate of 0.80 eV, against a bar of 0.40 and 1.71 for predicting no change", "least_change_taken_as_resolved": "0.8 eV"}}, "failed": {"a barrier's change between two metals on one substrate": "an error of 0.44 eV, against a bar of 0.40 and 0.38 for predicting no change", "work of separation": "an error in a change of 1.04 J/m², against a bar of 0.45 and 0.54 for predicting no change"}}, "known_limit": "Against measurements of liquid metals on crystals with a gap, this method's works of separation did worse than predicting no change. They are those of ideal, clean faces, and can be many times the measured ones, above all on diamond, SiC and nitrides. Our DFT code often warns that a k-mesh, which is shifted off Γ, lacks the crystal's symmetry. For 107 bulk crystals with that warning, the HSE06 gaps were within 0.1 eV of VASP's. Its effect on the slabs is untested.", "warnings": ["r²SCAN often makes a magnetic metal's moments too large, as it may MnPt's.", "Nothing tests how far the two crystals would react in time, or whether this interface could be grown. Other faces, endings or oxygen contents can give very different values."], "caution": "Some of these results are doubtful; see the notes after them.", "substrate": {"formula": "CdS", "space_group": "F-43m", "lattice_lengths_A": [5.862, 5.862, 5.862], "face": "(110)", "cells_in_the_ending": 1, "outer_planes_before_relaxing": "CdS, CdS at 2.1 Å", "on_the_relaxed_bare_face": "each element's outermost atom lies at a depth of 0.0 Å for S and 0.7 Å for Cd", "hse06_gap_eV": 2.11, "r2scan_rvv10_gap_without_spin_orbit_coupling_eV": 1.5, "spin_orbit_coupling_included": true, "bare_ionisation_energy_eV": 6.69, "bare_electron_affinity_eV": 4.58}, "film": {"formula": "MnPt", "space_group": "P4/mmm", "lattice_lengths_A": [2.826, 2.826, 3.649], "face": "(001)", "cells_in_the_ending": 1, "outer_planes_before_relaxing": "Mn₂, Pt₂ at 1.8 Å", "on_the_relaxed_bare_face": "each element's outermost atom lies at a depth of 0.0 Å for Mn and 1.8 Å for Pt", "note": "The lattice lengths are the unstrained crystal's, and the bare levels the strained film's.", "bare_work_function_eV": 4.39}, "fit": "3 cells of MnPt(001) on 2 of CdS(110), with [110] along [1-10], in 48.6 Å² and 92 atoms; the film is strained by +3.7% and −2.2% in the plane and −0.8% along its normal", "values": {"electron_barrier_eV": -0.13, "hole_barrier_eV": 2.24, "work_of_separation_J_per_m2": 1.43, "shortest_distance_across_A": 2.41, "interface_dipole_eV": -0.06}, "standard_errors": {"electron_barrier_eV": 0.2, "hole_barrier_eV": 0.2, "interface_dipole_eV": 0.2}, "definitions": {"electron_barrier_eV": "The substrate's conduction edge less the Fermi level.", "hole_barrier_eV": "The Fermi level less the substrate's valence edge.", "work_of_separation_J_per_m2": "The energy to part the interface into two relaxed slabs, with the film still strained.", "shortest_distance_across_A": "The shortest distance between an atom of the substrate and one of the film.", "interface_dipole_eV": "How far joining raises the film's levels against the substrate's, from where a common vacuum level puts them.", "standard_errors": "Rough allowances for tied endings, a field in a slab, charge in r²SCAN's bands or a semimetal's gap on the k-mesh. They aren't statistical, and leave out the method's own error."}, "search": ["the learned potential PET-MAD, with D3's dispersion, relaxed 32 placings of 2 pairs of endings, and has a work of separation of 3.02 J/m² for this one", "CdS ends, before relaxing and in one cell of its face, in CdS, CdS at 2.1 Å", "MnPt ends, before relaxing and in one cell of its face, in Mn₂, Pt₂ at 1.8 Å", "the potential has no spin, and was given V in place of Mn", "in the search, magnetic MnPt kept its bulk's structure throughout"], "other_endings": [], "bonding": "shortest distance across 2.41 Å (Mn–S, the film's atom first); contacts within 1.17 times their covalent radii and 0.7 Å of both atoms' shortest: Mn–S 16.5 per nm² at 2.41–2.72 Å, Mn–Cd 12.3 per nm² at 2.63–3.16 Å", "magnetism": ["bulk MnPt is antiferromagnetic, with 4.0 µB on Mn, which came lowest from 6 collinear starts in VASP's r²SCAN before it was relaxed, by 72 meV for each magnetic atom; longer and non-collinear orders weren't tried, and the real crystal's may differ", "in our DFT code's spheres, which differ from VASP's, its magnetic atoms nearest the interface have 3.8 to 4.1 µB on Mn, against 4.2 µB on Mn at the bare face; inside the slab they have 4.0 µB on Mn", "MnPt's cells are counted as magnetic ones, and its slab's moments needn't cancel", "with spins started as in the bulk, the joined cell has 0.6 µB, and its parts 0.0"], "moments_of_the_structures_atoms_bohr_magnetons": [0.0, 0.0, 0.0, 0.0, 0.0, 0.0, 0.0, -0.0, -0.0, -0.0, -0.0, -0.0, -0.0, -0.0, -0.0, -0.0, -0.0, 0.0, 0.0, 0.01, 0.01, 0.0, 0.0, 0.0, 0.0, 0.0, 0.0, -0.0, 0.0, -0.0, 0.0, -0.0, -0.0, -0.0, -0.0, -0.0, -0.0, -0.0, 0.0, -0.0, -0.0, 0.0, 0.02, 0.01, -0.03, 0.03, 4.02, -4.02, -0.03, 0.03, 4.03, -4.03, -0.04, 0.04, 4.04, -4.01, -0.04, 0.02, 4.05, -3.93, -0.03, 0.03, 4.02, -4.02, -0.03, 0.03, 4.03, -4.03, -0.03, 0.04, 4.02, -4.0, -0.05, 0.02, 4.0, -3.84, -0.03, 0.03, 4.02, -4.02, -0.03, 0.03, 4.03, -4.04, -0.04, 0.03, 4.04, -4.03, -0.04, 0.02, 4.06, -4.08], "structure": {"cell_A": [[4.145, 0.0, 0.0], [0.0, 11.724, 0.0], [0.0, 0.0, 50.4]], "symbols": "Cd S Cd S Cd S Cd S Cd S Cd S Cd S Cd S Cd S Cd S Cd S Cd S Cd S Cd S Cd S Cd S Cd S Cd S Cd S Cd S Cd S Cd S Pt Pt Mn Mn Pt Pt Mn Mn Pt Pt Mn Mn Pt Pt Mn Mn Pt Pt Mn Mn Pt Pt Mn Mn Pt Pt Mn Mn Pt Pt Mn Mn Pt Pt Mn Mn Pt Pt Mn Mn Pt Pt Mn Mn Pt Pt Mn Mn", "substrate_atoms": 44, "positions_from_the_learned_potential_A": [[0.01, 0.44, 8.07], [2.08, 1.59, 7.42], [2.08, 2.96, 9.52], [0.01, 4.42, 9.69], [0.0, 0.05, 11.75], [2.08, 1.51, 11.66], [2.07, 2.93, 13.76], [0.0, 4.4, 13.76], [0.0, 0.0, 15.83], [2.07, 1.47, 15.83], [2.07, 2.93, 17.91], [0.0, 4.4, 17.91], [0.0, 0.0, 19.98], [2.07, 1.47, 19.98], [2.07, 2.93, 22.05], [0.0, 4.4, 22.05], [4.13, 0.03, 24.02], [2.05, 1.45, 24.12], [2.39, 2.85, 26.15], [0.29, 4.26, 25.89], [0.38, 0.11, 28.11], [2.62, 2.59, 28.85], [0.01, 6.3, 8.07], [2.08, 7.45, 7.42], [2.08, 8.83, 9.52], [0.01, 10.28, 9.69], [0.0, 5.91, 11.75], [2.08, 7.37, 11.66], [2.07, 8.79, 13.76], [0.0, 10.26, 13.76], [0.0, 5.86, 15.83], [2.07, 7.33, 15.83], [2.07, 8.79, 17.91], [0.0, 10.26, 17.91], [0.0, 5.86, 19.98], [2.07, 7.33, 19.98], [2.07, 8.79, 22.05], [0.0, 10.26, 22.05], [4.14, 5.98, 24.02], [2.06, 7.43, 24.27], [1.69, 8.94, 26.3], [3.79, 10.41, 26.12], [0.52, 5.06, 28.18], [0.72, 8.44, 28.87], [0.61, 0.64, 42.98], [2.68, 10.41, 42.98], [2.68, 0.64, 41.17], [0.61, 10.41, 41.17], [0.61, 0.64, 39.36], [2.68, 10.41, 39.36], [2.68, 0.64, 37.55], [0.61, 10.41, 37.55], [0.61, 0.64, 35.74], [2.68, 10.41, 35.74], [2.68, 0.64, 33.94], [0.61, 10.41, 33.94], [0.61, 0.64, 32.13], [2.68, 10.41, 32.13], [2.68, 0.64, 30.32], [0.61, 10.41, 30.32], [0.61, 8.46, 42.98], [2.68, 6.51, 42.98], [2.68, 8.46, 41.17], [0.61, 6.51, 41.17], [0.61, 8.46, 39.36], [2.68, 6.51, 39.36], [2.68, 8.46, 37.55], [0.61, 6.51, 37.55], [0.61, 8.46, 35.74], [2.68, 6.51, 35.74], [2.68, 8.46, 33.94], [0.61, 6.51, 33.94], [0.61, 8.46, 32.13], [2.68, 6.51, 32.13], [2.68, 8.46, 30.32], [0.61, 6.51, 30.32], [0.61, 4.55, 42.98], [2.68, 2.6, 42.98], [2.68, 4.55, 41.17], [0.61, 2.6, 41.17], [0.61, 4.55, 39.36], [2.68, 2.6, 39.36], [2.68, 4.55, 37.55], [0.61, 2.6, 37.55], [0.61, 4.55, 35.74], [2.68, 2.6, 35.74], [2.68, 4.55, 33.94], [0.61, 2.6, 33.94], [0.61, 4.55, 32.13], [2.68, 2.6, 32.13], [2.68, 4.55, 30.32], [0.61, 2.6, 30.32]], "relaxed_positions_A": [[0.01, 0.44, 8.07], [2.08, 1.59, 7.42], [2.08, 2.96, 9.52], [0.01, 4.42, 9.69], [0.0, 0.05, 11.75], [2.08, 1.51, 11.66], [2.07, 2.93, 13.76], [0.0, 4.4, 13.76], [0.0, 0.0, 15.83], [2.07, 1.47, 15.83], [2.07, 2.93, 17.91], [0.0, 4.4, 17.91], [0.0, 0.0, 19.98], [2.07, 1.47, 19.98], [2.07, 2.93, 22.05], [0.0, 4.4, 22.05], [4.1, 0.0, 24.07], [2.03, 1.44, 24.09], [2.32, 2.84, 26.14], [0.23, 4.28, 25.88], [0.48, 0.07, 28.1], [2.59, 2.59, 28.74], [0.01, 6.3, 8.07], [2.08, 7.45, 7.42], [2.08, 8.83, 9.52], [0.01, 10.28, 9.69], [0.0, 5.91, 11.75], [2.08, 7.37, 11.66], [2.07, 8.79, 13.76], [0.0, 10.26, 13.76], [0.0, 5.86, 15.83], [2.07, 7.33, 15.83], [2.07, 8.79, 17.91], [0.0, 10.26, 17.91], [0.0, 5.86, 19.98], [2.07, 7.33, 19.98], [2.07, 8.79, 22.05], [0.0, 10.26, 22.05], [4.11, 5.98, 24.03], [2.04, 7.43, 24.23], [1.64, 8.9, 26.31], [3.72, 10.39, 26.13], [0.49, 5.19, 28.17], [0.88, 8.44, 28.81], [0.61, 0.64, 43.03], [2.69, 10.41, 43.03], [2.69, 0.64, 41.22], [0.61, 10.41, 41.22], [0.61, 0.64, 39.41], [2.69, 10.41, 39.41], [2.69, 0.64, 37.6], [0.61, 10.41, 37.6], [0.61, 0.64, 35.79], [2.69, 10.41, 35.79], [2.69, 0.63, 33.98], [0.62, 10.43, 33.99], [0.61, 0.66, 32.11], [2.7, 10.41, 32.12], [2.66, 0.61, 30.32], [0.66, 10.36, 30.41], [0.61, 8.45, 43.03], [2.69, 6.5, 43.03], [2.69, 8.45, 41.22], [0.61, 6.5, 41.22], [0.61, 8.45, 39.41], [2.69, 6.5, 39.41], [2.69, 8.45, 37.6], [0.61, 6.5, 37.6], [0.61, 8.45, 35.79], [2.69, 6.5, 35.79], [2.68, 8.46, 33.99], [0.63, 6.48, 33.99], [0.61, 8.45, 32.24], [2.7, 6.51, 32.13], [2.76, 8.45, 30.31], [0.66, 6.54, 30.42], [0.61, 4.55, 43.03], [2.69, 2.59, 43.03], [2.69, 4.55, 41.22], [0.61, 2.59, 41.22], [0.61, 4.55, 39.41], [2.69, 2.59, 39.41], [2.69, 4.55, 37.6], [0.61, 2.59, 37.6], [0.61, 4.55, 35.79], [2.69, 2.59, 35.79], [2.69, 4.55, 33.98], [0.61, 2.59, 33.98], [0.62, 4.53, 32.12], [2.69, 2.59, 32.15], [2.68, 4.58, 30.34], [0.59, 2.59, 30.3]], "largest_force_eV_per_A": 0.072}, "notes_on_the_results": {"warnings": ["The Fermi level has reached r²SCAN's own conduction band, whose carriers hold it back, so the barriers are less sure. The edges are read just behind the relaxed atoms.", "A negative barrier's size isn't reliable, since the edges were corrected after the charge had settled, and the k-mesh misses the band's extremum. It means that there is little or no barrier, and that the other is about the gap.", "The joined cell has rearranged, moving an atom of S in CdS by 1.7 Å, and another search could end elsewhere.", "The crystals have begun to react or mix, and the values include that. These atoms have lost at least half of their shortest bonds to their own crystal, and are bonded to the other: 1 Cd of CdS (from S to Mn) and 1 S of CdS (from Cd to Mn)."]}, "run_times": ["structure search with the learned potential PET-MAD and D3 (92 atoms): 150 s on 16 vCPUs (Intel Xeon).", "r²SCAN+rVV10 potentials and edges of a bulk crystal in our DFT code (2 atoms): 13 s on 16 vCPUs (Intel Xeon).", "HSE06 band edges of a bulk crystal in our DFT code (2 atoms): 7 s on 16 vCPUs (Intel Xeon).", "r²SCAN+rVV10 relaxation of a slab in our DFT code, 3 runs (44 to 92 atoms): 25 to 1,073 s each on 16 vCPUs (AMD EPYC).", "r²SCAN+rVV10 single point of a slab in our DFT code (92 atoms): 392 s on 60 vCPUs (AMD EPYC).", "r²SCAN+rVV10 single point of a slab in our DFT code, 2 runs (44 to 48 atoms): 34 to 49 s each on 16 vCPUs (AMD EPYC)."]}